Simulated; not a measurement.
{"reaction": "Si(CH3)3(N(CH3)2) + Si(NH2)(OSiH3)3 → Si(CH3)3(NH2) + Si(OSiH3)3(N(CH3)2)", "site": "Si(NH2)(OSiH3)3 stands for an amino group on oxide. The surface is silicon oxynitride.", "what": "Exchange. It breaks Si–N and Si–N, and makes Si–N and Si–N.", "about": "In area-selective deposition, unwanted growth often starts at a few sites or flaws of the surface that should stay bare. This is one first reaction at such a site, of a precursor, a fragment of one, an inhibitor, a co-reactant or a by-product. The second reactant is a small molecule that stands for one site of a surface, and its other groups only cap the bonds that would go on into the solid. It's free in the gas, so it lacks the solid's stiffness, crowding and neighbouring sites, and a cap that bends round and binds can set a value or a trend. Each molecule is taken as a monomer, though some dimerise, as many of Al's do. The entropies and rates are those of two free molecules, so they don't give a chance of sticking to a surface. The reaction was listed by rule, so the same pair may react faster in another way, and its molecules may never have been made. A complex may be held by a cap, and needn't be the lowest. Formulas show which atoms were joined at the start, and no multiple bonds.", "method": {"program": "PySCF 2.15.1, in Gaussian basis sets with density fitting. Elements beyond Kr have scalar-relativistic core potentials, and lighter ones no relativity.", "search": "The learned potential OrbMol-v2 searched each molecule's shapes, conformers and spins. It sought the path from random guesses with the bonds half made, and by drawing the free molecules together, and followed each saddle down on both sides. Isomers of one complex are taken to interconvert freely.", "structures": "The lowest few forms of each molecule and the lowest path's saddles were relaxed in ωB97X-D3(BJ), in def2-TZVP with def2-SVP on C and H. So were that path's intermediates, and the reactants' complex and the deepest one where the potential binds them by over 34 kJ/mol, in one whole spin. That functional also gave the harmonic vibrations (by finite differences), the dipoles, the Mayer bond orders and the Hirshfeld charges, whose free atoms are spherical, spin-restricted Hartree–Fock ones.", "energies": "Single points on those structures in def2-TZVPD, with no counterpoise correction. ωB97M-V is the main method, and each molecule has the spin that is lowest in it. Open shells are unrestricted, and so is a singlet saddle, pair's complex or molecule with a partly filled d shell, where ωB97X-D3(BJ) finds that lower. Those states were tested for stability only in that functional, from which the others start. The d⁰ molecules of Cr, Ru and Os were tested too, unless a doubt says otherwise, but are taken as open shells only where all four functionals prefer that by 8 kJ/mol or more, since exact exchange favours it. Other singlet molecules are restricted and untested. r²SCAN has no exact exchange, and usually puts barriers too low. Spin–orbit coupling is left out, but for the levels of free O, OH and halogen atoms, which are from separate first-order PBE0 runs in our DFT code.", "thermal_terms": "Ideal gases at 1 bar, of rigid rotors with unscaled harmonic vibrations, each in one conformer. The entropy of modes under about 100 cm⁻¹ is damped by Grimme's formula. All the methods share these terms.", "rates": "Transition-state theory from the free reactants over each saddle, with Eckart's tunnelling. That is in series with their meeting, as hard spheres 5 Å across, and with the products' parting, by detailed balance with such a meeting (or for a single product, with its falling apart at kT/h). They're forward rates, in the limit of high pressure, with any complex in a steady state. An error of 10 kJ/mol changes one eightfold at 300 °C. The shared entropies' error can be tenfold too, and isn't in the spread."}, "known_errors": ["Against measurements on small molecules, ωB97M-V missed three of our five marks. Its reaction enthalpies are off by 7 kJ/mol on average (8%) in 27 cases with no transition metal, which passed, and by 20 (24%) in 14 with one, which missed. Its 16 rates of abstraction are off threefold on average, which passed. Its 12 other rates are off twentyfold, and their changes between like cases by 106%, which missed. The worst are its only two of transition metals: Ti(NMe2)4 with NH3 is ten million times too slow, for no known reason, and Fe(CO)4 with H2, which changes spin, 20,000 times too fast. Its 20 activation energies are off by 7 kJ/mol (42%), which missed. In that order CCSD(T), which lacks that Ti case, is off by 6%, 16%, elevenfold, eightfold and 21%. Four more cases have no calculated rate. Nearly all the rates are of silanes and germanes, and none is of Mo, W, Ru, Rh or Ir, nor of an exchange between centres, a silylation, an addition to an oxo or a transfer of O.", "In 47 random cases with a rate, most of them small, a separate search from other random starts gave one over ten times higher in 1 (2%), by 300,000 times, and over ten times lower in 2.", "DFT refines only the potential's lowest saddle for a stage, unless that fails. ", "No site's model was checked against a measurement on a surface. So a small difference between two sites may be chance."], "molecules": {"Si(CH3)3(N(CH3)2)": {"spin": "singlet", "reacting_bonds": ["Si–N 1.74 Å, order 1.07"], "charges_e": ["Si +0.41"], "dipole_D": 0.31, "symmetry_number": 1}, "Si(NH2)(OSiH3)3": {"spin": "singlet", "reacting_bonds": ["Si–N 1.70 Å, order 1.31"], "charges_e": ["Si +0.58"], "dipole_D": 1.16, "symmetry_number": 1}, "Si(CH3)3(NH2)": {"spin": "singlet", "reacting_bonds": ["Si–N 1.73 Å, order 1.15"], "charges_e": ["Si +0.41"], "dipole_D": 0.75, "symmetry_number": 1}, "Si(OSiH3)3(N(CH3)2)": {"spin": "singlet", "reacting_bonds": ["Si–N 1.69 Å, order 1.21"], "charges_e": ["Si +0.57"], "dipole_D": 1.27, "symmetry_number": 1}}, "reaction_enthalpy_at_298_K_kJ_mol": {"ωB97M-V": -3.2, "PW6B95-D3(BJ)": -4.1, "PBE0-D3(BJ)": -3.7, "r²SCAN-D4": -3.5, "range": "0.9 kJ/mol, of values near zero", "signs": "agree"}, "of_which_zero_point_kJ_mol": 0.0, "reaction_entropy_at_298_K_J_mol_K": -1.1, "ωB97M-V_reaction_free_energy_at_1_bar_kJ_mol": {"100 °C": -2.8, "200 °C": -2.7, "300 °C": -2.6, "400 °C": -2.5}, "paths": [{"whole_spin": "singlet", "tries": 224, "path": "The lowest found. A lower one may exist.", "stages": [{"saddle_between": "the reactants' complex and the products' complex, by descents on the potential, whose saddle is like this one", "imaginary_mode_cm-1": "76i", "enthalpy_over_the_free_reactants_at_298_K_kJ_mol": {"ωB97M-V": 77.1, "PW6B95-D3(BJ)": 72.0, "PBE0-D3(BJ)": 74.6, "r²SCAN-D4": 80.2, "range": "8.2 kJ/mol, 11% of their mean size", "signs": "agree"}, "of_which_zero_point_kJ_mol": 19.1, "entropy_at_298_K_J_mol_K": -279.4, "parting": ["Si–N 2.02 Å, order 0.63", "Si–N 1.89 Å, order 0.93"], "forming": ["Si–N 2.00 Å, order 0.69", "Si–N 1.86 Å, order 0.78"], "charge_on_the_first_reactants_atoms_e": 0.16, "structure_Å": "C 0.00 0.00 0.00; H 0.97 0.25 0.44; H 0.04 0.18 -1.08; H -0.19 -1.06 0.19; N -1.06 0.82 0.62; C -2.39 0.29 0.24; H -2.53 -0.72 0.66; H -3.18 0.95 0.63; H -2.47 0.25 -0.85; Si -1.00 2.79 0.19; C -2.18 4.30 0.15; H -2.09 4.87 -0.78; H -3.23 3.96 0.22; H -2.00 4.99 1.00; C 0.79 3.30 0.39; H 1.46 2.46 0.60; H 1.15 3.78 -0.53; H 0.92 4.03 1.21; C -1.21 2.45 -1.69; H -2.27 2.33 -1.97; H -0.87 3.37 -2.20; H -0.65 1.61 -2.14; N -1.39 2.66 2.14; H -0.86 3.36 2.64; H -2.36 2.84 2.37; Si -0.95 0.86 2.48; O 0.55 1.26 3.05; Si 1.49 2.29 3.88; H 1.67 1.82 5.28; H 2.81 2.39 3.22; H 0.88 3.65 3.92; O -2.35 0.73 3.38; Si -2.95 -0.66 4.04; H -2.01 -1.30 5.00; H -4.17 -0.25 4.79; H -3.37 -1.64 3.01; O -0.66 -0.83 2.58; Si 0.61 -1.63 3.24; H 0.88 -1.20 4.64; H 1.85 -1.44 2.44; H 0.28 -3.08 3.24"}], "lowest_complexes_found": [{"what": "the reactants' complex", "enthalpy_over_the_free_reactants_at_298_K_kJ_mol": {"ωB97M-V": -31.0, "PW6B95-D3(BJ)": -29.7, "PBE0-D3(BJ)": -34.4, "r²SCAN-D4": -31.3, "range": "4.7 kJ/mol, 15% of their mean size", "signs": "agree"}, "entropy_at_298_K_J_mol_K": -185.7, "parting": ["Si–N 1.75 Å, order 0.97", "Si–N 1.69 Å, order 1.36"], "forming": ["Si–N 3.95 Å, order 0.00", "Si–N 4.01 Å, order 0.00"], "charge_on_the_first_reactants_atoms_e": 0.09}]}], "rates": {"°C": [100, 200, 300, 400], "log10_rate_constant_cm3_per_molecule_and_s": {"ωB97M-V": [-31.7, -29.1, -27.4, -26.1], "PW6B95-D3(BJ)": [-31.0, -28.5, -26.9, -25.7], "PBE0-D3(BJ)": [-31.3, -28.8, -27.1, -25.9], "r²SCAN-D4": [-32.1, -29.4, -27.7, -26.4], "range": [1.1, 0.9, 0.8, 0.7]}, "ωB97M-V_log10_chance_per_collision": [-22.1, -19.6, -17.9, -16.7], "ωB97M-V_limited_at_300_°C_by": "a saddle", "ωB97M-V_tunnelling_factor_at_the_highest_saddle": [1.0, 1.0, 1.0, 1.0]}, "doubts": ["Some of these results are doubtful; see the notes after them."], "notes_on_the_results": {"doubts": ["On the potential the singlet saddle's descent towards the reactants stops in a strained form, about 69 kJ/mol over them. The way between the two wasn't sought, so the barrier may be higher."]}, "run_times": ["search over shapes, conformers and spins, with the learned potential OrbMol-v2, 3 runs (16 to 22 atoms): 22 to 74 s each on 4 vCPUs (AMD EPYC, Intel Xeon).", "ωB97X-D3(BJ) relaxations and vibrations, and single points in four functionals, in PySCF, 2 runs (16 to 22 atoms): 289 to 660 s each on 8 vCPUs (AMD EPYC, Intel Xeon).", "ωB97X-D3(BJ) relaxations and vibrations, and single points in four functionals, in PySCF, 2 runs (19 to 25 atoms): 1,183 to 3,563 s each on 16 vCPUs (AMD EPYC).", "search over shapes, conformers and spins, with the learned potential OrbMol-v2 (25 atoms): 79 s on 16 vCPUs (Intel Xeon).", "search for a reaction's path, with the learned potential OrbMol-v2, 2 runs (41 atoms): 2,247 to 3,038 s each on 16 vCPUs (AMD EPYC, Intel Xeon).", "ωB97X-D3(BJ) saddle search and vibrations, and single points in four functionals, in PySCF (41 atoms): 8,582 s on 32 vCPUs (AMD EPYC).", "ωB97X-D3(BJ) relaxation of a complex, its vibrations, and single points in four functionals, in PySCF (41 atoms): 9,588 s on 32 vCPUs (AMD EPYC)."]}